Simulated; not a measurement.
{"formula": "BaIn11", "space_group": "I4_1/amd", "property": "plasma frequency and Fermi velocity", "method": {"name": "r²SCAN", "program": "The DFT code and BoltzTraP2 26.3.1", "known_error": "In our tests on 28 metals, its plasma frequencies missed the measured ones by 13% in the median and were mostly too high, most of all in the magnets Fe and FeSn, at 1.7 and 2.6 times the measured."}, "notes": ["BoltzTraP2 interpolated the bands from 4284 irreducible k-points. The sums over the Fermi surface are at 300 K, without spin–orbit coupling. The plasma frequency is Drude's, unscreened. All electrons are taken to have one mean free path λ, which isn't calculated. Correlations that make electrons heavier are left out."], "values": {"plasma_frequency_eV": 3.92, "rms_fermi_velocity_1e5_m_per_s": 6.07, "resistivity_times_mean_free_path_1e-16_ohm_m2": 22.0, "lowest_plasma_frequency_eV": 3.83, "highest_plasma_frequency_eV": 4.1, "resistivity_times_mean_free_path_along_best_axis_1e-16_ohm_m2": 20.4, "resistivity_times_mean_free_path_along_worst_axis_1e-16_ohm_m2": 22.9}, "structure": {"origin_choice": 2, "cell": {"a": 12.22, "c": 9.19}, "sites": [["Ba", "4a", 0, 0.75, 0.125], ["In", "4b", 0, 0.25, 0.375], ["In", "8d", 0, 0, 0.5], ["In", "32i", 0.1228, 0.048, 0.1606]], "relaxed_in": "r²SCAN", "starting_structure": "a guess, made by putting other elements into a known structure and scaling its cell"}, "ground_state": {"method": "r²SCAN", "program": "dft", "energy_above_hull_meV_per_atom": 63, "magnetic_order": "none"}, "notes_on_the_results": {"notes": ["The plasma frequency is 3.83 eV in the ab plane and 4.10 along c, with a root mean square of 3.92. On their own k-mesh, these sums have 0.46 states per eV and atom at the Fermi level.", "The resistivity times λ is 22.9 × 10⁻¹⁶ Ω m² in the ab plane and 20.4 along c, with a harmonic mean of 22.0."]}, "run_times": {"this_property": ["r²SCAN single point with band energies, 16 runs (24 atoms, 96 k-points): from 15 s (bands at 40 k-points) to 10 min (bands at 1,428 k-points) on 16 vCPUs, summing to 43 min.", "BoltzTraP2, band interpolation and Boltzmann transport, 6 runs (24 atoms): from 4 s (8 bands, 18 irreducible k-points) to 21 s (9 bands, 1,503 irreducible k-points) on 4 vCPUs (AMD EPYC), summing to 51 s.", "BoltzTraP2, band interpolation and Boltzmann transport (24 atoms, 9 bands, 4,284 irreducible k-points): 78 s on 32 vCPUs (AMD EPYC).", "Together these used 12 vCPU-hours."]}}